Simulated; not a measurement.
{"material": "I4/mmm KrF₂(112) on Fm-3m Rb₂O(111)", "family": "junctions of semiconductors and insulators", "design": {"substrate": "Rb2O", "film": "KrF2", "fit": 1}, "method": "Our DFT code. r²SCAN+rVV10 with PAW at 480 eV and a dipole correction, on two stoichiometric slabs that meet at one interface, in vacuum. A metal's slab is about 12 Å thick, and another's about 18 to 22 Å, or less in the densest crystals. The learned potential PET-MAD, with D3, thins the strained film, relaxes each slab's far face, and searches the placings of a few stored endings. It moves a magnetic metal, and some other magnets, only as a whole, and those thin as a usual metal does. For up to three pairs of endings, DFT then relaxes up to 6 Å on each side of the interface, with the rest of the film rigid, and the same atoms of each slab alone. The values are those of the pair with the highest work of separation less the cost of its two cuts, which is the potential's less what the bare slabs gain in DFT. Band edges are the unstrained bulk crystals' in HSE06, plus spin–orbit shifts from r²SCAN in VASP where an element is as heavy as Cu (in a magnet, only with Se, Br, Te or I). They are lined up by the atoms' potentials in each slab's middle, and followed to the interface along any field there. Where a metal's carriers enter r²SCAN's own bands, they are read just behind the relaxed atoms. The crystals were relaxed once beforehand in VASP's r²SCAN+rVV10, and PET-MAD ranked their faces.", "check_against_measurements": {"summary": "The valence offsets were compared with published measurements on 103 pairs, whatever face was measured, and the conduction offsets on 40, many of them derived from measured gaps. They were 0.91 and 0.93 eV off (root mean square). Half of the valence offsets were within 0.38 eV, but 19 missed by over 1 eV, and the worst by 3.9 eV. Sorted afterwards, those with a face that is said to be made neutral by a partly filled plane, or with a warning of a field, did no better than predicting no change, and those with a gap of over 6 eV were about 1.2 eV off. The work and the dipole are unchecked. About a fifth of the library was added after this comparison: most of its magnets, ordered alloys and semimetals, every crystal of over 24 atoms, and those with Pr, Nd or a noble gas.", "properties": {"valence offset": {"bar": "missed, with a mean error in a change of 0.92 eV, against a bar of 0.35 and 1.76 for predicting no change", "least_change_taken_as_resolved": "0.95 eV"}, "conduction offset": {"bar": "missed, with a mean error in a change of 0.70 eV, against a bar of 0.35 and 1.42 for predicting no change", "least_change_taken_as_resolved": "0.95 eV"}}}, "known_limit": "Our DFT code often warns that a k-mesh, which is shifted off Γ, lacks the crystal's symmetry. For 107 bulk crystals with that warning, the HSE06 gaps were within 0.1 eV of VASP's. Its effect on the slabs is untested.", "no_result": "In the learned potential PET-MAD the two crystals' atoms mix at once, so the search found no abrupt interface.", "run_times": ["r²SCAN+rVV10 potentials and edges of a bulk crystal in our DFT code, 2 runs (3 atoms): 4 to 9 s each on 16 vCPUs (AMD EPYC, Intel Xeon).", "HSE06 band edges of a bulk crystal in our DFT code, 2 runs (3 atoms): 5 s each on 16 vCPUs (AMD EPYC)."]}